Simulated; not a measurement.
{"title": "A molecule breaks one of a surface atom's bonds (the etchant: F₂; the proton's relay: none; the surface: 4H-SiC(000-1), with one F on each top C atom; the site: 1; the bond: to *Si (a back bond); the atom's end groups: F₂; the atom's bonds to the solid: 2; the earlier steps: 1 × F₂)", "sort": "a molecule breaks one of a surface atom's bonds", "series": [{"series": "A molecule breaks one of a surface atom's bonds (the etchant: F₂; the proton's relay: none; the atom's end groups: F₂; the atom's bonds to the solid: 2; the earlier steps: 1 × F₂; the kind of bond: one to the solid)", "what_changes": "the surface and its site, and where an atom has unlike bonds the one that breaks", "here": "4H-SiC(000-1), with one F on each top C atom; site 1; (*Si)₂CF₂; bond to *Si (a back bond)"}, {"series": "A molecule breaks one of a surface atom's bonds (the etchant: F₂; the proton's relay: none; the surface: 4H-SiC(000-1), with one F on each top C atom; the site: 1; the atom's end groups at first: F; the kind of bond: one to the solid; the earlier steps' gas: F₂)", "what_changes": "the number of earlier steps on that atom", "here": "1, (*Si)₂CF₂, bond to *Si (a back bond)"}], "method": "The structures were to be converged with r²SCAN+rVV10 on a slab, in VASP 6.6.1, after any search for them with a learned potential.", "no_result": "An earlier step's product didn't relax, or didn't hold together, in DFT. ", "run_times": ["r²SCAN+rVV10 relaxation in VASP, with the learned potential PET-MAD choosing the steps (120 atoms): 377 s on 16 vCPUs (AMD EPYC).", "r²SCAN+rVV10 single point in VASP, after a rough start in RPBE, 3 runs (120 to 122 atoms): 210 to 1,023 s each on 32 vCPUs (AMD EPYC).", "search for the lowest product with the learned potential PET-MAD and D3(BJ) (122 atoms): 343 s on 16 vCPUs (AMD EPYC).", "r²SCAN+rVV10 relaxation in VASP, with the learned potential PET-MAD choosing the steps, 2 runs (120 to 122 atoms): 251 to 548 s each on 32 vCPUs (AMD EPYC).", "r²SCAN+rVV10 relaxation of a molecule in VASP, with the learned potential PET-MAD choosing the steps (2 atoms): 123 s on 8 vCPUs (AMD EPYC).", "r²SCAN+rVV10 single point of a molecule in VASP, after a rough start in RPBE (2 atoms): 95 s on 8 vCPUs (AMD EPYC)."]}